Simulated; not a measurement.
{"formula": "Fr2RaZn3F12", "space_group": "R-3m", "property": "relaxed structure and formation energy", "method": {"name": "r²SCAN", "program": "dft", "known_error": "On oxides and halides in our tests, it missed measured formation enthalpies by 0.07 eV per atom and volumes by 1% on average."}, "notes": ["A learned potential took the relaxation's first steps, and DFT finished it. No distortion of lower symmetry was looked for, except any that an order of spins or orbitals brings, so the crystal may be unstable against one.", "The values with spin–orbit coupling rest on a further run, with no atom moved and the spins started along c. All the others leave it out.", "The hull is built from a list of measured and predicted phases of these elements, in the same method. Most of those were relaxed by a learned potential and then loosely by DFT, which in a few left the potential's cell as it was.", "The states at the Fermi level are averaged over about 0.1 eV.", "A label such as F1 counts that element's sites, in the structure's order.", "The formation energy is relative to bcc Fr (a calculated form, as the solid has never been made), bcc Ra, hcp Zn and F₂ molecules.", "Our list of phases has no other structure of this formula, so none was compared.", "Nearly all the compounds of Fr and Ra from which the hull is built are copies of like elements' compounds, so a missing competing phase is likelier than usual.", "Without a U, r²SCAN can turn an insulating oxide or halide with moments into a metal.", "r²SCAN can give a metal moments that are too large, or that the real one lacks, and can choose the wrong order."], "caution": "Some of these results are doubtful; see the notes after them.", "structure": {"cell": {"a": 7.635, "c": 18.153}, "sites": [["Fr", "6c", 0, 0, 0.3926], ["Ra", "3a", 0, 0, 0], ["Zn", "9d", 0.5, 0, 0.5], ["F", "18h", 0.1234, 0.8766, 0.1484], ["F", "18h", 0.1459, 0.8541, 0.7311]], "relaxed_in": "r²SCAN", "before_relaxation": {"source": "a guess, made by putting other elements into another crystal's structure, with its cell estimated from like compounds, by learned potentials and a fit to DFT's volumes", "space_group": "R-3m", "cell": {"a": 7.701, "c": 18.032}, "sites": [["Fr", "6c", 0, 0, 0.3928], ["Ra", "3a", 0, 0, 0], ["Zn", "9d", 0.5, 0, 0.5], ["F", "18h", 0.124, 0.876, 0.1497], ["F", "18h", 0.1482, 0.8518, 0.7263]]}}, "values": {"formation_energy_eV_per_atom": -2.685, "energy_above_hull_meV_per_atom": 0, "band_gap_eV": 0.0, "states_at_fermi_level_per_eV_per_atom": 0.23, "unenhanced_sommerfeld_coefficient_mJ_per_K2_per_mol_of_atoms": 0.54, "density_g_per_cm3": 5.96, "volume_Å3_per_atom": 16.97, "magnetic_order": "ferromagnetic", "kind_of_order_is_decided_in_this_method": false, "net_moment_μB_per_formula_unit": 2.0, "formation_energy_with_spin_orbit_eV_per_atom": -2.686, "band_gap_with_spin_orbit_eV": 0.0, "states_at_fermi_level_with_spin_orbit_per_eV_per_atom": 0.24, "dimensions_of_bonding": 3, "is_polar": false, "nearest_neighbours_Å": {"Zn–F": 1.88, "Ra–F": 2.74, "Fr–F": 2.96}, "neighbours": {"Fr": "9 F (3 at 2.96, 3 at 3.21 and 3 at 3.59 Å) [6 more F at 3.83 Å]", "Ra": "12 F (6 at 2.74 and 6 at 3.15 Å)", "Zn": "6 F (2 at 1.88 and 4 at 2.01 Å) [ZnF₆ octahedron, angles 86 to 94°]", "F1": "2 Zn at 2.01 Å (144° apart), 1 Ra at 3.15 Å and 2 Fr at 3.21 and 3.59 Å", "F2": "1 Zn at 1.88 Å, 1 Ra at 2.74 Å and 1 Fr at 2.96 Å"}, "shortest_distances_of_other_pairs_Å": {"Ra–Zn": 3.74, "Zn–Zn": 3.82, "Fr–Fr": 3.9}, "lowest_mixture_of_other_formulas": [{"formula": "FrZnF4", "space_group": "C2/c", "share_of_atoms": 0.556, "formation_energy_eV_per_atom": -2.331, "structure_is_by_analogy": true}, {"formula": "Ra6Zn7F26", "space_group": "C2/m", "share_of_atoms": 0.361, "formation_energy_eV_per_atom": -3.317, "structure_is_by_analogy": true}, {"formula": "Fr2ZnF6", "space_group": "Fm-3m", "share_of_atoms": 0.083, "formation_energy_eV_per_atom": -2.23, "structure_is_by_analogy": true}], "energy_above_that_mixture_meV_per_atom": -7}, "notes_on_the_results": {"notes": ["Through its 12 F, Ra shares faces with 6 Zn. Through its 6 F, Zn shares faces with 2 Ra, and corners with 4 Zn (Zn–F–Zn 144°). That count leaves out Fr.", "The relaxed crystal is itself among the listed phases, one built by analogy with a form of Cs₂BaZn₃F₁₂.", "Francium and radium have no stable isotopes, so this crystal is radioactive.", "The magnetic order is undecided, since the lowest states are too close to rank with confidence.", "Its Fermi level lies about 0.3 eV below a gap of about 5.8 eV, with 2 holes between them for every 18 atoms."]}, "run_times": {"relaxation_and_ground_state": ["The learned potential PET-MAD, first guess at the structure, which DFT may not use (18 atoms): 11 s on 4 vCPUs (AMD EPYC).", "r²SCAN single point, 3 runs (18 atoms): from 31 s (4×4×4 k-mesh, light settings) to 60 s (50 k-points, spin-polarised) on 4 vCPUs (Intel Xeon), summing to 2.4 min.", "r²SCAN single point, 10 runs (spin-polarised): from 28 s (18 atoms, 4×4×4 k-mesh, light settings) to 2.6 min (72 atoms, 16 k-points, light settings) on 16 vCPUs, summing to 14 min.", "r²SCAN relaxation (18 atoms, 5×5×5 k-mesh, spin-polarised, 9 steps): 2.5 min on 16 vCPUs (Intel Xeon).", "r²SCAN single point with band energies, 2 runs (18 atoms, 400 k-points, spin-polarised): 59 s (bands at 4 k-points) and 99 s (bands at 101 k-points) on 16 vCPUs (Intel Xeon).", "r²SCAN single point with density of states (18 atoms, 4×4×4 k-mesh, 8×8×8 k-mesh for the density of states, spin-polarised): 41 s on 16 vCPUs (Intel Xeon).", "r²SCAN+SOC single point with density of states (18 atoms, 4×4×4 k-mesh, 8×8×8 k-mesh for the density of states): 6.0 min on 16 vCPUs (Intel Xeon).", "Together these used 7.1 vCPU-hours."]}}